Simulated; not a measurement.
{"property": "local vibrational modes of a defect", "host": "polar orthorhombic HfO₂", "formula": "HfO2", "defect": "N on a site of O paired with Sc on a site of Hf", "symbol": "N_O–Sc_Hf", "charge": "+3", "space_group_of_the_host": "Pca2_1", "series": ["Local modes of N on a site of O paired with another defect, in polar orthorhombic HfO₂", "Local modes of N_O–Sc_Hf in polar orthorhombic HfO₂, by charge", "Local modes of N_O–Sc_Hf(+3) across hosts"], "method": "Every value is calculated by DFT, and not measured, in the plane-wave PAW program VASP 6.6.1, and is in the meta-GGA r²SCAN unless it's under another method's name. The cell has 96 sites, on the lattice of r²SCAN in our DFT code, with one mean-value k-point, a cutoff of 500 eV and the PAW files Hf_sv_GW, N_GW_new, O_GW_new and Sc_sv_GW. Its charge has a uniform background, and its forces no correction for that. Each run began with a rough one in PBEsol, from neutral atoms, whose mismatch in charge can set off a BRMIX warning there. The form and spin that it starts from were the lowest at this charge in HSE06, in a search of many sites, shapes and spins in our DFT code, on an earlier build, in which this charge is stable for some Fermi levels. That leaves out states whose carrier spreads into the host's bands. Such a search misses a lower form in about 4% of cases. r²SCAN relaxed that start, and moved the light atom (N#1) by ±0.02 Å along three axes. The other force constants began as the perfect supercell's in r²SCAN, with guessed springs for new bonds. Those that a local mode needs were then calculated, by further moves along it, until at least 95% of it lay along calculated moves. That analysis is by our own code. To compare methods, the screened hybrid HSE06 and the GGAs PBEsol and RPBE were each set to relax the defect in that cell, and to move it there along the highest of those modes, up to three (only the highest of a degenerate set), allowing for a small change in their shape. All keep that one lattice. Each method's own would change its values. There is no dispersion term, spin–orbit coupling, temperature or zero-point expansion of the lattice.", "lab_check": "For modes of heavier atoms, r²SCAN passed a check against 45 measured lines in semiconductors, with none in an oxide. It found no mode for one. Its harmonic values of the rest were 2.0% off on average and 9% at worst, and its changes between defects in one host were 8% off, with the right sign in 269 of the 270 that were over 3%. HSE06 was about 2% off, and PBEsol and RPBE 3 to 4% too low. Over both H and heavier atoms, 45 isotope shifts were 4.6% off. Most of the measured lines were read in abstracts, reviews and tables, and no mode in a gap of the host's bands was among them.", "known_error": "In 95 defects in oxides, nitrides and other crystals with wide gaps, a cell of about twice this size changed local modes by 0.5% on average and 2.6% at most, but for one that relaxed otherwise. A 2×2×2 k-mesh changed those of about 120 defects by 0.2% on average and 3% at most. Harder PAW files at 950 eV changed 115 defects' modes by 0.5% on average and 7% at most. Moving every atom changed three defects' by at most 0.2%. A mode near a band's edge can count as local in one cell and not in another, and one can be missed if it's weakly localised, above all in a gap, or if it lies mostly on a displaced neighbour. Under 1,000 cm⁻¹ HSE06's values, which come from its forces, are now and then rough. ", "definitions": "A local mode here lies outside the perfect crystal's phonon bands (over 1% above their top, or in a gap and 2.5% clear of them), and has at least 30% of its kinetic energy on the light atoms and their neighbours. The defect's other atoms may have modes of their own, which are given apart, and only where they were calculated and lie over 2% above the bands. The point group is that of the atoms within about 3 Å of the defect, to 0.05 Å. Modes that it makes degenerate are given as one, at their mean, since the cell's shape and its k-points can split them, and can lower the point group too. Wavenumbers are harmonic unless they're called anharmonic, and are for each element's commonest isotope. Whether a mode shows in infrared absorption or Raman scattering isn't calculated. A light atom's force constants and own wavenumbers are with every other atom held, along its three principal axes, and aren't lines of a spectrum. Its quartiles are those of the wavenumbers among which its kinetic energy along that axis is shared once all atoms move. Inside the host's bands these are rough, since they rest mostly on the perfect crystal's force constants, and are no sharp lines. A small v is a vacancy.", "structure_in_r²SCAN": {"shape": "One N lies between the sites, with 2 O at 1.36 to 1.37 Å, 1 Sc at 2.26 Å and 1 Hf at 2.31 Å. One Sc lies 0.51 Å from a 7-fold site of Hf, with 6 O at 1.96 to 2.27 Å and 1 N at 2.26 Å. A 3-fold site of O is empty, 1.36 Å from the N and 2.52 Å from the Sc. Those two atoms are 2.26 Å apart.", "point_group": "C1", "atoms_Å": {"N#1": "0.000 0.000 0.000", "O#2": "-1.153 -0.059 -0.711", "O#3": "-0.302 0.415 1.266", "Sc#4": "-1.008 2.021 -0.172", "Hf#5": "1.873 -1.357 -0.094"}, "largest_force_left_eV/Å": 0.009}, "electrons_in_r²SCAN": {"net_spin_μB": 1, "moments_in_the_atoms'_spheres_μB": {"N#1": 0.44, "O#2": 0.16, "O#3": 0.12}, "least_gap_within_one_spin_at_the_k_point_eV": 1.86, "energies_of_other_net_spins_above_it_unrelaxed_eV": {"3 μB": 4.7}}, "top_of_the_host's_phonon_bands_in_r²SCAN": "786 cm⁻¹, from the force constants of a perfect cell of 144 sites. Those lack the long-range field of the longest longitudinal optical waves, which may lie higher, or in a gap. Without that field a gap among the optical bands can also close, and a mode in it then isn't listed.", "local_modes": [{"r²SCAN_wavenumber_cm⁻¹": 1117, "degeneracy": 1, "lies": "42% above the host's phonon bands", "shares_of_its_kinetic_energy": {"N#1": 0.61, "O#2": 0.22, "O#3": 0.16}, "moves_for_a_longest_of_1": {"N#1": "0.94 -0.23 -0.25", "O#2": "-0.53 -0.02 -0.19", "O#3": "-0.23 0.10 0.41"}, "changes_of_bonds_with_those_moves": {"N#1–O#2": 1.2, "N#1–O#3": 0.98, "N#1–Sc#4": 0.63, "N#1–Hf#5": -0.92}, "isotopes_in_r²SCAN": [{"change": "¹⁵N in place of ¹⁴N at N#1", "wavenumber_cm⁻¹": 1094, "shift_cm⁻¹": -22.9}], "by_method_cm⁻¹": {"r²SCAN": 1117, "HSE06": 1198, "PBEsol": 1098, "RPBE": 1076}, "methods'_range_as_%_of_their_mean": 10.9}, {"r²SCAN_wavenumber_cm⁻¹": 914, "degeneracy": 1, "lies": "16% above the host's phonon bands", "motion": "N#1 moves to and fro between O#2 and O#3, lengthening one distance as it shortens the other: an asymmetric stretch.", "shares_of_its_kinetic_energy": {"N#1": 0.57, "O#3": 0.19, "O#2": 0.18}, "moves_for_a_longest_of_1": {"N#1": "-0.29 -0.23 -0.93", "O#2": "0.38 0.12 0.33", "O#3": "-0.14 0.13 0.50", "Sc#4": "-0.02 -0.02 -0.06"}, "changes_of_bonds_with_those_moves": {"N#1–O#2": -1.25, "N#1–O#3": 1.41}, "isotopes_in_r²SCAN": [{"change": "¹⁵N in place of ¹⁴N at N#1", "wavenumber_cm⁻¹": 897, "shift_cm⁻¹": -17.5}], "by_method_cm⁻¹": {"r²SCAN": 914, "HSE06": 1023, "PBEsol": 922, "RPBE": 886}, "methods'_range_as_%_of_their_mean": 14.6}], "light_atoms_in_r²SCAN": [{"atom": "N#1", "neighbours_Å": {"O#2": 1.356, "O#3": 1.367, "Sc#4": 2.265, "Hf#5": 2.315}, "principal_axes": [{"axis": "-0.93 0.27 0.25", "force_constant_eV/Å²": 43.2, "own_wavenumber_cm⁻¹": 916, "quartiles_cm⁻¹": [460, 1120, 1120]}, {"axis": "0.32 0.23 0.92", "force_constant_eV/Å²": 26.8, "own_wavenumber_cm⁻¹": 722, "quartiles_cm⁻¹": [250, 910, 910]}, {"axis": "0.19 0.93 -0.30", "force_constant_eV/Å²": 9.15, "own_wavenumber_cm⁻¹": 421, "quartiles_cm⁻¹": [350, 450, 470]}]}], "bonds_by_method_Å": {"mean from N#1 to O#2 and O#3": {"r²SCAN": 1.361, "HSE06": 1.341, "PBEsol": 1.36, "RPBE": 1.372}}, "host_crystal": {"primitive_cell_Å": ["0.0000 5.0301 0.0000", "0.0000 0.0000 5.0588", "5.2461 0.0000 0.0000"], "supercell_matrices": {"96 sites": [[0, 0, 2], [1, 2, 0], [-2, 0, 1]]}}, "run_times": ["r²SCAN relaxation, force constants and local modes, in VASP, in the small cell (96 atoms): 5,613 s on 32 vCPUs (AMD EPYC).", "HSE06 relaxation and displacements, in VASP, in the small cell (96 atoms): 22,284 s on 32 vCPUs (AMD EPYC).", "PBEsol relaxation and displacements, in VASP, in the small cell (96 atoms): 2,446 s on 32 vCPUs (AMD EPYC).", "RPBE relaxation and displacements, in VASP, in the small cell (96 atoms): 2,241 s on 32 vCPUs (AMD EPYC).", "r²SCAN single point at another spin, in VASP, in the small cell (96 atoms): 259 s on 32 vCPUs (Intel Xeon)."]}